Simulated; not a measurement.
{"material": "I-42d ZnSiAs₂(110) on P-3m1 CaMg₂Bi₂(0001)", "family": "junctions of semiconductors and insulators", "design": {"substrate": "CaMg2Bi2", "film": "ZnSiAs2", "fit": 1}, "method": "One abrupt interface between two stoichiometric slabs in vacuum, at 0 K, with the film strained to the substrate. Indices are on the axes of each space group's standard setting. Each crystal was relaxed beforehand in r²SCAN+rVV10 in VASP. The learned potential PET-MAD ranked its faces and endings, and with D3 chose the arrangement, and but for magnetic metals and some other magnets set the film's thinning and inner displacements and each slab's far face, which DFT holds as they are. r²SCAN+rVV10 in our DFT code (PAW, 480 eV, dipole correction) relaxed up to 6 Å on each side of the interface, and the same atoms of each slab alone, for up to three pairs of endings. The values are those of the pair with the highest work of separation less the cost of its two cuts, which is the potential's. Band edges are those of the unstrained bulk crystals in HSE06, plus any spin–orbit shift, lined up by the atoms' potentials in each slab's middle, and followed to the interface along any field there. The spin–orbit shifts of CaMg₂Bi₂ are HSE06's own, on that build. They're how far the whole zone's edges move, against the mean potential, when the coupling is turned on. The spin–orbit shifts of ZnSiAs₂ are from r²SCAN in VASP.", "check_against_measurements": {"summary": "The valence offsets were compared with published measurements on 103 pairs, whatever face was measured, and the conduction offsets on 40, many of them derived from measured gaps. They were 0.91 and 0.93 eV off (root mean square). Half of the valence offsets were within 0.38 eV, but 19 missed by over 1 eV, and the worst by 3.9 eV. Sorted afterwards, those with a face that is said to be made neutral by a partly filled plane, or with a warning of a field, did no better than predicting no change, and those with a gap of over 6 eV were about 1.2 eV off. The work and the dipole are unchecked. About a fifth of the library was added after this comparison: most of its magnets, ordered alloys and semimetals, every crystal of over 24 atoms, and those with Pr, Nd or a noble gas.", "properties": {"valence offset": {"bar": "missed, with a mean error in a change of 0.92 eV, against a bar of 0.35 and 1.76 for predicting no change", "least_change_taken_as_resolved": "0.95 eV"}, "conduction offset": {"bar": "missed, with a mean error in a change of 0.70 eV, against a bar of 0.35 and 1.42 for predicting no change", "least_change_taken_as_resolved": "0.95 eV"}}}, "known_limit": "Our DFT code often warns that a k-mesh, which is shifted off Γ, lacks the crystal's symmetry. For 107 bulk crystals with that warning, the HSE06 gaps were within 0.1 eV of VASP's. Its effect on the slabs is untested.", "warnings": ["Nothing tests how far the two crystals would react in time, or whether this interface could be grown. Other faces, endings or oxygen contents can give very different values."], "caution": "Some of these results are doubtful; see the notes after them.", "substrate": {"formula": "CaMg2Bi2", "space_group": "P-3m1", "lattice_lengths_A": [4.734, 4.734, 7.651], "face": "(0001)", "cells_in_the_ending": 1, "outer_planes_before_relaxing": "Mg, Bi at 1.0 Å, Ca at 2.8 Å", "on_the_relaxed_bare_face": "each element's outermost atom lies at a depth of 0.0 Å for Mg, 0.6 Å for Bi and 2.6 Å for Ca", "hse06_gap_eV": 0.5, "r2scan_rvv10_gap_without_spin_orbit_coupling_eV": 1.05, "spin_orbit_coupling_included": true, "bare_ionisation_energy_eV": 3.22, "bare_electron_affinity_eV": 2.72}, "film": {"formula": "ZnSiAs2", "space_group": "I-42d", "lattice_lengths_A": [5.592, 5.592, 10.902], "face": "(110)", "cells_in_the_ending": 1, "outer_planes_before_relaxing": "ZnSiAs₂, ZnSiAs₂ at 2.0 Å", "on_the_relaxed_bare_face": "each element's outermost atom lies at a depth of 0.0 Å for As, 0.8 Å for Zn and 0.8 Å for Si", "note": "The lattice lengths are the unstrained crystal's, and the bare levels the strained film's.", "hse06_gap_eV": 1.69, "r2scan_rvv10_gap_without_spin_orbit_coupling_eV": 1.37, "spin_orbit_coupling_included": true, "bare_ionisation_energy_eV": 5.43, "bare_electron_affinity_eV": 3.73}, "fit": "3 cells of ZnSiAs₂(110) on 7 of CaMg₂Bi₂(0001), with [1-10] along [1-100], in 135.9 Å² and 249 atoms; the film is strained by +3.7% and +1.3% in the plane and −0.8% along its normal", "values": {"valence_offset_eV": -0.8, "conduction_offset_eV": 0.39, "work_of_separation_J_per_m2": 0.77, "shortest_distance_across_A": 2.52, "interface_dipole_eV": 1.41, "alignment": "straddling (type I), with the lower conduction edge in CaMg₂Bi₂ and the higher valence edge in CaMg₂Bi₂"}, "standard_errors": {}, "definitions": {"valence_offset_eV": "The film's valence edge less the substrate's.", "conduction_offset_eV": "The film's conduction edge less the substrate's.", "work_of_separation_J_per_m2": "The energy to part the interface into two relaxed slabs, with the film still strained.", "shortest_distance_across_A": "The shortest distance between an atom of the substrate and one of the film.", "interface_dipole_eV": "How far joining raises the film's levels against the substrate's, from where a common vacuum level puts them."}, "search": ["the learned potential PET-MAD, with D3's dispersion, relaxed 32 placings, and has a work of separation of 0.90 J/m² for this one", "CaMg₂Bi₂ ends, before relaxing and in one cell of its face, in Mg, Bi at 1.0 Å, Ca at 2.8 Å", "ZnSiAs₂ ends, before relaxing and in one cell of its face, in ZnSiAs₂, ZnSiAs₂ at 2.0 Å"], "other_endings": [], "bonding": "shortest distance across 2.52 Å (As–Mg, the film's atom first); contacts within 1.17 times their covalent radii and 0.7 Å of both atoms' shortest: As–Mg 4.4 per nm² at 2.52–2.77 Å, Si–Mg 0.7 per nm² at 2.71 Å, Si–Bi 1.5 per nm² at 2.81–2.88 Å, Zn–Bi 0.7 per nm² at 3.04 Å", "structure": {"cell_A": [[0.0, 8.2, 0.0], [-16.569, -4.1, 0.0], [0.0, 0.0, 60.48]], "symbols": "Mg Bi Ca Bi Mg Mg Bi Ca Bi Mg Mg Bi Ca Bi Mg Mg Bi Ca Bi Mg Mg Bi Ca Bi Mg Mg Bi Ca Bi Mg Mg Bi Ca Bi Mg Mg Bi Ca Bi Mg Mg Bi Ca Bi Mg Mg Bi Ca Bi Mg Mg Bi Ca Bi Mg Mg Bi Ca Bi Mg Mg Bi Ca Bi Mg Mg Bi Ca Bi Mg Mg Bi Ca Bi Mg Mg Bi Ca Bi Mg Mg Bi Ca Bi Mg Mg Bi Ca Bi Mg Mg Bi Ca Bi Mg Mg Bi Ca Bi Mg Mg Bi Ca Bi Mg As Zn Si As As Zn Si As As Zn Si As As Zn Si As As Zn Si As As Zn Si As As Zn Si As As Zn Si As As Zn Si As As Zn Si As As Zn Si As As Zn Si As As Zn Si As As Zn Si As As Zn Si As As Zn Si As As Zn Si As As Zn Si As As Zn Si As As Zn Si As As Zn Si As As Zn Si As As Zn Si As As Zn Si As As Zn Si As As Zn Si As As Zn Si As As Zn Si As As Zn Si As As Zn Si As As Zn Si As As Zn Si As As Zn Si As As Zn Si As As Zn Si As As Zn Si As", "substrate_atoms": 105, "positions_from_the_learned_potential_A": [[-11.84, 1.37, 7.82], [-14.2, 2.74, 8.44], [-14.2, 0.0, 10.41], [-11.84, 1.37, 12.27], [-14.2, 2.73, 13.26], [-11.84, 1.37, 15.23], [-14.2, 2.73, 16.22], [-14.2, -0.0, 18.07], [-11.84, 1.37, 19.92], [-14.2, 2.73, 20.91], [-11.84, 1.37, 22.88], [-14.2, 2.73, 23.89], [-14.2, 0.03, 25.82], [-12.16, 1.3, 28.25], [-14.63, 2.9, 28.37], [-7.1, 1.37, 7.82], [-9.47, 2.74, 8.44], [-9.46, 0.0, 10.41], [-7.1, 1.37, 12.27], [-9.47, 2.73, 13.26], [-7.1, 1.37, 15.23], [-9.47, 2.73, 16.22], [-9.47, -0.0, 18.07], [-7.1, 1.37, 19.92], [-9.47, 2.73, 20.91], [-7.1, 1.37, 22.88], [-9.49, 2.71, 23.86], [-9.35, -0.0, 25.72], [-7.18, 1.25, 27.9], [-9.67, 2.88, 28.41], [-9.47, 5.47, 7.82], [-11.83, -1.36, 8.44], [-11.83, 4.1, 10.41], [-9.47, 5.47, 12.27], [-11.84, -1.37, 13.26], [-9.47, 5.47, 15.23], [-11.84, -1.37, 16.22], [-11.84, 4.1, 18.07], [-9.47, 5.47, 19.92], [-11.84, -1.37, 20.91], [-9.47, 5.47, 22.88], [-11.84, -1.33, 23.89], [-11.88, 4.12, 25.72], [-9.42, 5.45, 27.14], [-11.25, -1.44, 28.85], [-2.37, 1.37, 7.82], [-4.73, 2.74, 8.44], [-4.73, 0.0, 10.41], [-2.37, 1.37, 12.27], [-4.73, 2.73, 13.26], [-2.37, 1.37, 15.23], [-4.73, 2.73, 16.22], [-4.73, -0.0, 18.07], [-2.37, 1.37, 19.92], [-4.73, 2.73, 20.91], [-2.37, 1.37, 22.88], [-4.73, 2.7, 23.86], [-4.84, 0.01, 25.79], [-2.13, 1.5, 28.02], [-4.83, 2.85, 28.5], [-4.74, 5.47, 7.82], [-7.1, -1.36, 8.44], [-7.1, 4.1, 10.41], [-4.73, 5.47, 12.27], [-7.1, -1.37, 13.26], [-4.73, 5.47, 15.23], [-7.1, -1.37, 16.22], [-7.1, 4.1, 18.07], [-4.73, 5.47, 19.92], [-7.1, -1.37, 20.91], [-4.73, 5.47, 22.88], [-7.09, -1.37, 23.83], [-7.11, 3.95, 25.7], [-4.78, 5.41, 27.19], [-7.03, -1.68, 28.57], [-14.2, -2.73, 7.82], [-16.57, -1.36, 8.44], [-16.56, -4.1, 10.41], [-14.2, -2.73, 12.27], [0.0, 2.73, 13.26], [-14.2, -2.73, 15.23], [0.0, 2.73, 16.22], [0.0, 0.0, 18.07], [-14.2, -2.73, 19.92], [0.0, 2.73, 20.91], [-14.2, -2.73, 22.88], [-16.56, -1.37, 23.89], [-16.53, -4.01, 25.79], [-13.87, -2.62, 27.72], [-16.19, -1.07, 28.61], [-0.0, 5.47, 7.82], [-2.37, 6.84, 8.44], [-2.36, 4.1, 10.41], [0.0, 5.47, 12.27], [-2.37, 6.83, 13.26], [0.0, 5.47, 15.23], [-2.37, 6.83, 16.22], [-2.37, 4.1, 18.07], [0.0, 5.47, 19.92], [-2.37, 6.83, 20.91], [0.0, 5.47, 22.88], [-2.37, 6.86, 23.88], [-2.39, 4.09, 25.7], [-0.21, 5.53, 27.36], [-2.59, 6.81, 28.39], [-12.18, 1.33, 52.66], [-0.03, 7.48, 51.92], [-0.07, 3.17, 51.87], [-1.15, 5.22, 52.39], [-14.78, -0.83, 50.46], [-13.37, 1.28, 50.47], [-2.42, 5.34, 50.4], [-14.79, 3.33, 50.31], [-1.01, 5.39, 48.46], [-16.2, -0.79, 48.41], [-16.22, 3.28, 48.41], [-12.03, 1.19, 48.38], [-14.8, 3.24, 46.51], [-2.39, 5.34, 46.46], [-13.45, 1.24, 46.46], [-14.79, -0.75, 46.41], [-12.03, 1.3, 44.55], [-16.2, 3.29, 44.49], [-16.21, -0.81, 44.5], [-0.99, 5.29, 44.45], [-14.8, -0.86, 42.59], [-13.44, 1.24, 42.54], [-2.4, 5.34, 42.54], [-14.79, 3.35, 42.49], [-0.98, 5.4, 40.63], [-16.2, -0.81, 40.57], [-16.21, 3.29, 40.58], [-12.04, 1.19, 40.53], [-14.8, 3.24, 38.67], [-2.39, 5.34, 38.62], [-13.45, 1.24, 38.62], [-14.79, -0.75, 38.56], [-12.03, 1.3, 36.71], [-16.2, 3.29, 36.65], [-16.21, -0.81, 36.66], [-0.99, 5.29, 36.61], [-14.78, -0.86, 34.78], [-13.44, 1.26, 34.68], [-2.42, 5.34, 34.72], [-14.81, 3.35, 34.65], [-0.97, 5.37, 32.84], [-16.17, -0.81, 32.79], [-16.23, 3.3, 32.73], [-11.99, 1.21, 32.7], [-14.73, 3.22, 30.92], [-13.65, -2.73, 30.85], [-13.41, 1.2, 30.79], [-14.88, -0.63, 30.8], [-6.66, 5.43, 52.66], [-11.08, -0.72, 51.92], [-11.11, 3.17, 51.87], [-12.19, -2.98, 52.39], [-9.25, 3.27, 50.46], [-7.85, 5.38, 50.47], [-13.47, -2.86, 50.4], [-9.27, -0.77, 50.31], [-12.06, -2.81, 48.46], [-10.68, 3.31, 48.41], [-10.7, -0.82, 48.41], [-6.51, 5.29, 48.38], [-9.28, -0.86, 46.51], [-13.44, -2.86, 46.46], [-7.92, 5.34, 46.46], [-9.27, 3.35, 46.41], [-6.51, 5.4, 44.55], [-10.68, -0.81, 44.49], [-10.69, 3.29, 44.5], [-12.04, -2.91, 44.45], [-9.28, 3.24, 42.59], [-7.92, 5.34, 42.54], [-13.45, -2.86, 42.54], [-9.27, -0.75, 42.49], [-12.03, -2.8, 40.63], [-10.68, 3.29, 40.57], [-10.69, -0.81, 40.58], [-6.52, 5.29, 40.53], [-9.28, -0.86, 38.67], [-13.44, -2.86, 38.62], [-7.92, 5.34, 38.62], [-9.27, 3.35, 38.56], [-6.51, 5.4, 36.71], [-10.68, -0.81, 36.65], [-10.69, 3.29, 36.66], [-12.04, -2.91, 36.61], [-9.27, 3.24, 34.77], [-7.93, 5.34, 34.73], [-13.45, -2.86, 34.67], [-9.27, -0.76, 34.68], [-12.03, -2.79, 32.75], [-10.66, 3.31, 32.77], [-10.69, -0.79, 32.78], [-6.54, 5.31, 32.74], [-9.42, -0.9, 30.82], [-8.08, 1.3, 30.77], [-7.91, 5.35, 30.78], [-9.28, 3.45, 30.84], [-1.14, 1.33, 52.66], [-5.55, 3.38, 51.92], [-5.59, -0.93, 51.87], [-6.67, 1.12, 52.39], [-3.73, -0.83, 50.46], [-2.33, 1.28, 50.47], [-7.94, 1.24, 50.4], [-3.74, 3.33, 50.31], [-6.54, 1.29, 48.46], [-5.15, -0.79, 48.41], [-5.17, 3.28, 48.41], [-0.99, 1.19, 48.38], [-3.76, 3.24, 46.51], [-7.92, 1.24, 46.46], [-2.4, 1.24, 46.46], [-3.74, -0.75, 46.41], [-0.98, 1.3, 44.55], [-5.15, 3.29, 44.49], [-5.16, -0.81, 44.5], [-6.52, 1.19, 44.45], [-3.76, -0.86, 42.59], [-2.39, 1.24, 42.54], [-7.92, 1.24, 42.54], [-3.74, 3.35, 42.49], [-6.51, 1.3, 40.63], [-5.15, -0.81, 40.57], [-5.16, 3.29, 40.58], [-0.99, 1.19, 40.53], [-3.76, 3.24, 38.67], [-7.92, 1.24, 38.62], [-2.4, 1.24, 38.62], [-3.74, -0.75, 38.56], [-0.98, 1.3, 36.71], [-5.15, 3.29, 36.65], [-5.16, -0.81, 36.66], [-6.52, 1.19, 36.61], [-3.72, -0.84, 34.76], [-2.35, 1.26, 34.64], [-7.92, 1.23, 34.67], [-3.76, 3.33, 34.66], [-6.52, 1.23, 32.74], [-5.12, -0.88, 32.76], [-5.25, 3.29, 32.79], [-0.97, 1.22, 32.56], [-3.86, 3.24, 30.9], [-2.75, 5.46, 31.23], [-2.57, 1.2, 30.74], [-3.95, -0.72, 30.6]], "relaxed_positions_A": [[-11.84, 1.37, 7.82], [-14.2, 2.74, 8.44], [-14.2, 0.0, 10.41], [-11.84, 1.37, 12.27], [-14.2, 2.73, 13.26], [-11.84, 1.37, 15.23], [-14.2, 2.73, 16.22], [-14.2, 0.0, 18.07], [-11.84, 1.37, 19.92], [-14.2, 2.73, 20.91], [-11.84, 1.37, 22.88], [-14.2, 2.73, 23.88], [-14.22, 0.04, 25.8], [-12.14, 1.3, 28.21], [-14.62, 2.93, 28.36], [-7.1, 1.37, 7.82], [-9.47, 2.74, 8.44], [-9.46, 0.0, 10.41], [-7.1, 1.37, 12.27], [-9.47, 2.73, 13.26], [-7.1, 1.37, 15.23], [-9.47, 2.73, 16.22], [-9.47, 0.0, 18.07], [-7.1, 1.37, 19.92], [-9.47, 2.73, 20.91], [-7.1, 1.37, 22.88], [-9.5, 2.72, 23.89], [-9.36, 0.01, 25.71], [-7.16, 1.25, 27.86], [-9.65, 2.82, 28.37], [-9.47, 5.47, 7.82], [-11.83, -1.36, 8.44], [-11.83, 4.1, 10.41], [-9.47, 5.47, 12.27], [-11.84, -1.37, 13.26], [-9.47, 5.47, 15.23], [-11.84, -1.37, 16.22], [-11.84, 4.1, 18.07], [-9.47, 5.47, 19.92], [-11.84, -1.37, 20.91], [-9.47, 5.47, 22.88], [-11.83, -1.35, 23.91], [-11.9, 4.1, 25.74], [-9.37, 5.45, 27.21], [-11.35, -1.48, 28.85], [-2.37, 1.37, 7.82], [-4.73, 2.74, 8.44], [-4.73, 0.0, 10.41], [-2.37, 1.37, 12.27], [-4.73, 2.73, 13.26], [-2.37, 1.37, 15.23], [-4.73, 2.73, 16.22], [-4.73, 0.0, 18.07], [-2.37, 1.37, 19.92], [-4.73, 2.73, 20.91], [-2.37, 1.37, 22.88], [-4.72, 2.71, 23.86], [-4.81, 0.02, 25.75], [-2.13, 1.49, 27.98], [-4.83, 2.86, 28.5], [-4.74, 5.47, 7.82], [-7.1, -1.36, 8.44], [-7.1, 4.1, 10.41], [-4.73, 5.47, 12.27], [-7.1, -1.37, 13.26], [-4.73, 5.47, 15.23], [-7.1, -1.37, 16.22], [-7.1, 4.1, 18.07], [-4.73, 5.47, 19.92], [-7.1, -1.37, 20.91], [-4.73, 5.47, 22.88], [-7.1, -1.38, 23.84], [-7.09, 3.94, 25.68], [-4.78, 5.42, 27.19], [-6.95, -1.61, 28.57], [-14.2, -2.73, 7.82], [-16.57, -1.36, 8.44], [-16.56, -4.1, 10.41], [-14.2, -2.73, 12.27], [0.0, 2.73, 13.26], [-14.2, -2.73, 15.23], [0.0, 2.73, 16.22], [0.0, 0.0, 18.07], [-14.2, -2.73, 19.92], [0.0, 2.73, 20.91], [-14.2, -2.73, 22.88], [-16.56, -1.37, 23.88], [-16.53, -4.02, 25.77], [-13.93, -2.61, 27.64], [-16.23, -1.07, 28.6], [-0.0, 5.47, 7.82], [-2.37, 6.84, 8.44], [-2.36, 4.1, 10.41], [0.0, 5.47, 12.27], [-2.37, 6.83, 13.26], [0.0, 5.47, 15.23], [-2.37, 6.83, 16.22], [-2.37, 4.1, 18.07], [0.0, 5.47, 19.92], [-2.37, 6.83, 20.91], [0.0, 5.47, 22.88], [-2.37, 6.86, 23.88], [-2.36, 4.08, 25.69], [-0.19, 5.53, 27.37], [-2.56, 6.79, 28.4], [-12.18, 1.33, 52.65], [-0.03, 7.47, 51.91], [-0.06, 3.17, 51.85], [-1.14, 5.22, 52.38], [-14.77, -0.83, 50.44], [-13.37, 1.27, 50.45], [-2.42, 5.34, 50.39], [-14.79, 3.33, 50.3], [-1.01, 5.39, 48.45], [-16.2, -0.79, 48.4], [-16.21, 3.28, 48.4], [-12.03, 1.19, 48.37], [-14.8, 3.24, 46.5], [-2.39, 5.34, 46.45], [-13.44, 1.24, 46.45], [-14.79, -0.75, 46.4], [-12.03, 1.3, 44.54], [-16.2, 3.29, 44.48], [-16.2, -0.81, 44.49], [-0.99, 5.29, 44.44], [-14.8, -0.86, 42.58], [-13.44, 1.24, 42.53], [-2.4, 5.34, 42.53], [-14.79, 3.35, 42.47], [-0.98, 5.4, 40.62], [-16.2, -0.81, 40.56], [-16.2, 3.29, 40.57], [-12.04, 1.19, 40.52], [-14.8, 3.24, 38.65], [-2.39, 5.34, 38.61], [-13.44, 1.24, 38.6], [-14.79, -0.75, 38.55], [-12.03, 1.3, 36.7], [-16.2, 3.29, 36.64], [-16.2, -0.81, 36.65], [-0.99, 5.29, 36.6], [-14.78, -0.86, 34.76], [-13.45, 1.26, 34.68], [-2.42, 5.34, 34.71], [-14.81, 3.36, 34.64], [-0.97, 5.39, 32.81], [-16.18, -0.8, 32.77], [-16.23, 3.31, 32.73], [-11.99, 1.2, 32.7], [-14.72, 3.23, 30.91], [-13.65, -2.72, 30.95], [-13.4, 1.21, 30.8], [-14.85, -0.63, 30.77], [-6.66, 5.43, 52.65], [-11.07, -0.72, 51.91], [-11.11, 3.17, 51.85], [-12.19, -2.98, 52.38], [-9.25, 3.27, 50.44], [-7.84, 5.37, 50.45], [-13.46, -2.86, 50.39], [-9.26, -0.77, 50.3], [-12.05, -2.81, 48.45], [-10.67, 3.31, 48.4], [-10.69, -0.82, 48.4], [-6.51, 5.29, 48.37], [-9.28, -0.86, 46.5], [-13.44, -2.86, 46.45], [-7.92, 5.34, 46.45], [-9.26, 3.35, 46.4], [-6.5, 5.4, 44.54], [-10.67, -0.81, 44.48], [-10.68, 3.29, 44.49], [-12.04, -2.91, 44.44], [-9.28, 3.24, 42.58], [-7.91, 5.34, 42.53], [-13.44, -2.86, 42.53], [-9.26, -0.75, 42.47], [-12.03, -2.8, 40.62], [-10.67, 3.29, 40.56], [-10.68, -0.81, 40.57], [-6.51, 5.29, 40.52], [-9.28, -0.86, 38.65], [-13.44, -2.86, 38.61], [-7.92, 5.34, 38.6], [-9.26, 3.35, 38.55], [-6.5, 5.4, 36.7], [-10.67, -0.81, 36.64], [-10.68, 3.29, 36.65], [-12.04, -2.91, 36.6], [-9.25, 3.23, 34.76], [-7.94, 5.34, 34.72], [-13.44, -2.86, 34.67], [-9.25, -0.75, 34.67], [-11.99, -2.8, 32.77], [-10.65, 3.28, 32.78], [-10.67, -0.79, 32.78], [-6.57, 5.31, 32.69], [-9.45, -0.89, 30.78], [-8.1, 1.29, 30.75], [-7.98, 5.36, 30.75], [-9.33, 3.44, 30.79], [-1.13, 1.33, 52.65], [-5.55, 3.37, 51.91], [-5.59, -0.93, 51.85], [-6.67, 1.12, 52.38], [-3.72, -0.83, 50.44], [-2.32, 1.27, 50.45], [-7.94, 1.24, 50.39], [-3.74, 3.33, 50.3], [-6.53, 1.29, 48.45], [-5.15, -0.79, 48.4], [-5.17, 3.28, 48.4], [-0.98, 1.19, 48.37], [-3.75, 3.24, 46.5], [-7.91, 1.24, 46.45], [-2.4, 1.24, 46.45], [-3.74, -0.75, 46.4], [-0.98, 1.3, 44.54], [-5.15, 3.29, 44.48], [-5.16, -0.81, 44.49], [-6.51, 1.19, 44.44], [-3.75, -0.86, 42.58], [-2.39, 1.24, 42.53], [-7.92, 1.24, 42.53], [-3.74, 3.35, 42.47], [-6.5, 1.3, 40.62], [-5.15, -0.81, 40.56], [-5.16, 3.29, 40.57], [-0.99, 1.19, 40.52], [-3.75, 3.24, 38.65], [-7.91, 1.24, 38.61], [-2.4, 1.24, 38.6], [-3.74, -0.75, 38.55], [-0.98, 1.3, 36.7], [-5.15, 3.29, 36.64], [-5.16, -0.81, 36.65], [-6.51, 1.19, 36.6], [-3.73, -0.85, 34.74], [-2.37, 1.26, 34.64], [-7.91, 1.23, 34.67], [-3.77, 3.34, 34.63], [-6.52, 1.25, 32.71], [-5.14, -0.87, 32.74], [-5.25, 3.31, 32.76], [-0.97, 1.21, 32.55], [-3.83, 3.25, 30.87], [-2.78, 5.51, 31.24], [-2.56, 1.2, 30.74], [-3.98, -0.68, 30.55]], "largest_force_eV_per_A": 0.05}, "notes_on_the_results": {"warnings": ["The joined cell has next to no gap in r²SCAN, so the offsets depend on how the states there are filled.", "The comparison with measurements had no search of the whole zone, and took every spin–orbit shift from r²SCAN, so it doesn't test how the edges of CaMg₂Bi₂ are found here."]}, "run_times": ["structure search with the learned potential PET-MAD and D3 (249 atoms): 320 s on 16 vCPUs (Intel Xeon).", "r²SCAN+rVV10 potentials and edges of a bulk crystal in our DFT code, 2 runs (5 to 8 atoms): 5 to 8 s each on 16 vCPUs (AMD EPYC).", "HSE06 band edges of a bulk crystal in our DFT code, 2 runs (5 to 8 atoms): 15 to 18 s each on 16 vCPUs (AMD EPYC, Intel Xeon).", "r²SCAN+rVV10 relaxation of a slab in our DFT code, 3 runs (105 to 249 atoms): 165 to 965 s each on 16 vCPUs (AMD EPYC, Intel Xeon).", "r²SCAN+rVV10 single point of a slab in our DFT code (249 atoms): 364 s on 60 vCPUs (AMD EPYC).", "r²SCAN+rVV10 single point of a slab in our DFT code, 2 runs (105 to 144 atoms): 186 to 586 s each on 16 vCPUs (AMD EPYC, Intel Xeon).", "HSE06 band edges of CaMg₂Bi₂, at listed points and over the zone, in our DFT code (5 atoms): 13 s on 16 vCPUs (AMD EPYC).", "HSE06 band edges of CaMg₂Bi₂ over the zone, without and with spin–orbit coupling, each started from r²SCAN, in our DFT code (5 atoms): 109 s on 16 vCPUs (Intel Xeon).", "HSE06 band edges of ZnSiAs₂, at listed points and over the zone, in our DFT code (8 atoms): 16 s on 16 vCPUs (AMD EPYC)."]}